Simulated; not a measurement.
{"property": "nucleation of a metal on a surface: a small cluster, flat against heaped", "metal": "Zn", "atoms": 3, "substrate": "TiN(111), with a full layer of O in the places of the next N", "series": ["Zn clusters on TiN(111), with a full layer of O in the places of the next N, by the number of atoms", "Clusters of 3 atoms on TiN(111), with a full layer of O in the places of the next N, by the metal", "Clusters of 3 Zn atoms, by the substrate"], "slab": "The slab was cut from the bulk crystal, with 7 atomic layers, of which 4 are Ti. The lowest 3 are held at the bulk's places. A held layer of O covers its back. Its cell has 108 atoms. The full, ordered layer is an idealised ending.", "method": "Plane-wave PAW DFT, with a dipole correction, a 3×3 k-mesh and 0.15 eV of Gaussian smearing, from which the energies are extrapolated to none. r²SCAN+rVV10 (cutoff 570 eV) chose the structures. RPBE (510 eV) and PBEsol (510 eV) relaxed those again wherever they give a value, with no wider search. All are on r²SCAN+rVV10's lattice. In the DFT code each final energy had a search for lower electronic states with collinear spins, which doesn't try every magnetic order. There is no spin–orbit, zero-point or thermal term, and no vibrations were calculated. The free atom is in each method's lowest state, which needn't be the real atom's.", "search": "The learned potentials PET-MAD-S v1.6.0 and PET-OMat-S v1.0.0 (with D3) and a third one relaxed 370 random, grown and altered starts, and any that split or came within 4.3 Å of its periodic image was dropped. r²SCAN+rVV10 at 450 eV on a 2×2 k-mesh shifted off Γ began to relax 17 of their low structures, and went on with 11, of which 3 had the full settings. A potential also chose some of the relaxations' steps, but every structure here ends on DFT's own forces (at most 0.06 eV/Å, or 0.08 in the other relaxed methods).", "definitions": "A cluster is heaped if an atom sits on top of others, or stands over 1.2 Å above one and clearly further from the slab, so an upright one counts. Any other is called flat, and can be tilted, puckered or even three-dimensional. Either may be a saddle. One under which a bond of the slab has parted counts apart, as reacted. Reactions, alloying and defects weren't searched for. But for their difference, the energies are of the lower of flat and heaped, and a positive binding is a gain.", "known_errors": "This method missed our own marks against measurements. In r²SCAN+rVV10, dimers' binding on metals had a median error of 47% (0.09 eV; always guessing the measured median gives 34%), too strong in 6 of 14, with the right sign in 10 of 11 changes over 0.1 eV. Lone atoms' binding, nearly all on metals, had a median error of 26% (0.53 eV; always guessing the measured median gives 15%), too strong in 21 of 26, with the right sign in 48 of 62 changes over 0.1 eV. Whether the flat cluster of six is the lower gave the observed wetting in 50 of 59 pairs, and wrongly said 'wets' in 9 and 'does not wet' in 0, while guessing that metals alone are wetted gets 50. No nitride, silica or passivated face was among these. A search of twice the effort from another seed, on 25 random pairs of this sort, ended over 0.1 eV lower for 8 of 129 structures and as much higher for 1 (by at most 1.2 eV, or 11% of that one's binding against free atoms). It found 6 forms that the first hadn't, and missed 3. With a denser mesh (and a metal one layer thicker) or a wider sheet, the binding per atom of 12 clusters of four against free atoms moved by at most 0.09 eV (2%). Heaped less flat moved by at most 0.11 eV (10% of its mean size), but for one case whose new search missed the lowest heap, by 2.0 eV.", "note": "Its flat form's atoms differ in height by 1.1 Å, so that form isn't a level layer. Its heaped form is an upright chain, and not a compact mound.", "energies_eV": {"heaped less flat, for the whole cluster (positive if flat is lower)": {"r²SCAN+rVV10": 1.12, "RPBE": 0.36, "PBEsol": 0.9}, "binding per atom, against lone adatoms": {"r²SCAN+rVV10": 0.79, "RPBE": 0.22, "PBEsol": 0.76}, "binding of the last atom, against a lone adatom": {"r²SCAN+rVV10": 1.22, "RPBE": 0.62, "PBEsol": 1.13}, "energy per atom over the bulk metal": {"r²SCAN+rVV10": 0.74, "RPBE": 0.51, "PBEsol": 0.77}, "binding per atom, against free atoms": {"r²SCAN+rVV10": 0.95, "RPBE": 0.23, "PBEsol": 0.82}}, "agreement_on_the_sign": {"heaped less flat, for the whole cluster (positive if flat is lower)": "all 3 methods agree", "binding per atom, against lone adatoms": "all 3 methods agree"}, "changes_of_form": ["Of the heaped structures that r²SCAN+rVV10 followed, 6 became flat. So the one that is given may be barely stable, or a saddle."], "structures_in_r²SCAN+rVV10": {"surface_cell_ang": [[10.35, 0.0], [-5.17, 8.96]], "flat": {"shape": "planar", "raised_atoms": 0, "distances_between_neighbours_ang": [2.32, 2.34], "each_atom's_nearest_in_the_slab_ang": ["O 1.91", "O 2.00, O 2.16", "O 2.67"], "heights_over_the_clean_slab's_highest_atom_but_H_ang": [1.85, 1.57, 2.64], "largest_move_of_a_slab_atom_but_H_ang": 0.14, "bader_charge_e": 1.51, "atoms'_Hirshfeld_moments_muB": [0.0, 0.0, 0.0], "moment_of_the_cell_muB": 0.0, "work_function_eV": 4.1, "binding_within_the_cluster_lifted_off_and_frozen_eV": -0.25, "binding_of_that_frozen_cluster_to_the_slab_eV": 3.1, "distance_to_its_periodic_image_ang": 6.5, "atoms_from_its_middle_ang": ["Zn -2.01 0.77 -0.17", "Zn 1.97 -0.74 -0.45", "Zn 0.04 -0.03 0.62"], "nearest_slab_atoms_ang": ["O -2.82 0.86 -1.90", "O 2.34 -2.06 -1.91", "O 2.34 0.78 -1.94", "O -0.23 -0.63 -1.96", "Ti 3.25 -0.64 -3.08", "O -0.25 2.32 -1.98", "Ti -1.94 -0.67 -3.03", "Ti 0.60 -2.14 -3.01", "Ti -1.96 2.38 -3.02", "Ti 0.61 0.86 -3.01", "O 4.93 -0.65 -2.00"]}, "heaped": {"shape": "a line", "raised_atoms": 2, "distances_between_neighbours_ang": [2.36, 2.56], "each_atom's_nearest_in_the_slab_ang": ["O 4.01", "O 2.09, O 2.09, O 2.09", "O 6.43"], "heights_over_the_clean_slab's_highest_atom_but_H_ang": [3.76, 1.4, 6.32], "largest_move_of_a_slab_atom_but_H_ang": 0.13, "bader_charge_e": 1.06, "atoms'_Hirshfeld_moments_muB": [-0.1, -0.1, -0.3], "moment_of_the_cell_muB": -0.5, "work_function_eV": 3.61, "binding_within_the_cluster_lifted_off_and_frozen_eV": -0.09, "binding_of_that_frozen_cluster_to_the_slab_eV": 1.82, "distance_to_its_periodic_image_ang": 10.3, "atoms_from_its_middle_ang": ["Zn 0.00 0.00 -0.07", "Zn 0.02 0.03 -2.43", "Zn -0.02 -0.03 2.49"], "nearest_slab_atoms_ang": ["O 0.84 1.44 -3.73", "O 0.84 -1.39 -3.73", "O -1.62 0.02 -3.73", "Ti 1.78 0.02 -4.85", "Ti -0.86 1.55 -4.85", "Ti -0.86 -1.50 -4.85"]}}, "lone_adatom": {"binding_against_the_free_atom_eV": {"r²SCAN+rVV10": 0.16, "RPBE": 0.01, "PBEsol": 0.06}, "in_r²SCAN+rVV10": {"each_atom's_nearest_in_the_slab_ang": ["O 3.24"], "heights_over_the_clean_slab's_highest_atom_but_H_ang": [2.76], "largest_move_of_a_slab_atom_but_H_ang": 0.01, "bader_charge_e": 0.08, "atoms'_Hirshfeld_moments_muB": [0.0], "moment_of_the_cell_muB": 0.0, "work_function_eV": 5.63}}, "free_atom's_unpaired_electrons": {"r²SCAN+rVV10": 0.0, "RPBE": 0.0, "PBEsol": 0.0}, "bulk_metal_cohesive_energy_eV": {"r²SCAN+rVV10": 1.69, "RPBE": 0.74, "PBEsol": 1.58}, "clean_slab_in_r²SCAN+rVV10": {"work_function_eV": 5.64}, "other_runs": "Those of the lone adatom, the clean slab and the other references are in this pair's record of two atoms, and each smaller cluster's in its own.", "run_times": ["relaxations with a learned potential, and not DFT, 3 runs (111 atoms): 1 to 14 s each on one shared H100.", "search for a cluster's structures on the learned potential PET-MAD-S v1.6.0 (111 atoms): 691 s on 8 vCPUs (AMD EPYC).", "search for a cluster's structures on the learned potential PET-OMat-S v1.0.0 (111 atoms): 248 s on 8 vCPUs (Intel Xeon).", "r²SCAN+rVV10 points of a first look at a cluster, in the DFT code, 2 runs (111 atoms): 10 s each on one H100.", "r²SCAN+rVV10 points of a first look at a cluster (first steps chosen on PET-OMat-S v1.0.0, corrected to them), in the DFT code, 11 runs (111 atoms): 16 to 21 s each on one H100.", "r²SCAN+rVV10 points of a first look at a cluster (first steps chosen on PET-MAD-S v1.6.0, corrected to them), in the DFT code, 4 runs (111 atoms): 19 to 26 s each on one H100.", "r²SCAN+rVV10 points that relax a cluster (first steps chosen on PET-OMat-S v1.0.0, corrected to them), in the DFT code, 6 runs (111 atoms): 25 to 40 s each on one H100.", "r²SCAN+rVV10 points that relax a cluster, with the search for lower states (first steps chosen on PET-OMat-S v1.0.0, corrected to them), in the DFT code, 2 runs (111 atoms): 57 to 59 s each on one H100.", "r²SCAN+rVV10 points that relax a cluster, with the search for lower states (first steps chosen on PET-MAD-S v1.6.0, corrected to them), in the DFT code (111 atoms): 141 s on one H100.", "RPBE points that relax a cluster, with the search for lower states (first steps chosen on PET-OMat-S v1.0.0, corrected to them), in the DFT code (111 atoms): 34 s on one H100.", "PBEsol points that relax a cluster, with the search for lower states (first steps chosen on PET-OMat-S v1.0.0, corrected to them), in the DFT code (111 atoms): 33 s on one H100.", "r²SCAN+rVV10 single points of a cluster lifted off its slab, with the search for lower states, in the DFT code, 2 runs (3 atoms): 11 to 18 s each on one H100.", "RPBE points that relax a cluster, with the search for lower states (first steps chosen on PET-MAD-S v1.6.0, corrected to them), in the DFT code (111 atoms): 58 s on one H100.", "PBEsol points that relax a cluster, with the search for lower states (first steps chosen on PET-MAD-S v1.6.0, corrected to them), in the DFT code (111 atoms): 77 s on one H100."]}